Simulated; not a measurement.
{"material": "Fm-3m Ca(111) on P-3m1 Li₂CeN₂(0001)", "family": "metals on semiconductors and insulators", "design": {"substrate": "Li2CeN2", "film": "Ca", "fit": 1}, "method": "One abrupt interface between two stoichiometric slabs in vacuum, at 0 K, with the film strained to the substrate. Indices are on the axes of each space group's standard setting. Each crystal was relaxed beforehand in r²SCAN+rVV10 in VASP. The learned potential PET-MAD ranked its faces and endings, and with D3 chose the arrangement, and but for magnetic metals and some other magnets set the film's thinning and inner displacements and each slab's far face, which DFT holds as they are. r²SCAN+rVV10 in our DFT code (PAW, 480 eV, dipole correction) relaxed up to 6 Å on each side of the interface, and the same atoms of each slab alone, for up to three pairs of endings. The values are those of the pair with the highest work of separation less the cost of its two cuts, which is the potential's less what the bare slabs gain in DFT. Band edges are those of the unstrained bulk crystals in HSE06, plus any spin–orbit shift from r²SCAN in VASP, lined up by the atoms' potentials in each slab's middle, and followed to the interface along any field there.", "check_against_measurements": {"summary": "The barriers were compared with published measurements on 249 pairs, whatever face was measured and with a pair's two barriers related by its measured gap, and were 0.45 eV off for electrons and 0.53 for holes (root mean square), with the largest misses on wide gaps. Their differences between two substrates under one metal beat predicting none, though for electrons only narrowly without the gaps of over 5 eV, but those between two metals on one substrate didn't: they were 0.44 eV off against 0.38, though 70% of those measured at 0.2 eV or more had the right sign. The works were compared with those of 62 pairs, mostly from liquid drops on ceramics or glass and then raised by 28% (the median by which the solid metals' calculated surface energies exceed their liquids' measured surface tensions), and were 0.76 J/m² too high on average, most of all on nitrides, SiC and diamond, and their differences were worse than predicting none (1.04 against 0.54 J/m²). The dipole is unchecked. Where two metals' barriers were calculated to differ by 0.65 eV or more, the measured difference was typically a third of that, so a ranking of metals is the calculation's, and may not hold in real contacts. The 25 electron barriers that were calculated at 0.6 eV or less, with 1.5 eV or more for holes, were 0.5 eV too low on average. About a fifth of the library was added after this comparison: most of its magnets, ordered alloys and semimetals, every crystal of over 24 atoms, and those with Pr, Nd or a noble gas. Eleven electron barriers with those metals, seven of them Cr's, were then 0.77 eV off, or 0.43 without Cr on BN, which was 2.2 eV too low. Three more were stopped unfinished.", "properties": {"electron barrier": {"bar": "missed, with an error in a change of substrate of 0.63 eV, against a bar of 0.40 and 1.31 for predicting no change", "least_change_taken_as_resolved": "0.65 eV"}, "hole barrier": {"bar": "missed, with an error in a change of substrate of 0.80 eV, against a bar of 0.40 and 1.71 for predicting no change", "least_change_taken_as_resolved": "0.8 eV"}}, "failed": {"a barrier's change between two metals on one substrate": "an error of 0.44 eV, against a bar of 0.40 and 0.38 for predicting no change", "work of separation": "an error in a change of 1.04 J/m², against a bar of 0.45 and 0.54 for predicting no change"}}, "known_limit": "Against measurements of liquid metals on crystals with a gap, this method's works of separation did worse than predicting no change. They are those of ideal, clean faces, and can be many times the measured ones, above all on diamond, SiC and nitrides.", "warnings": ["Nothing tests how far the two crystals would react in time, or whether this interface could be grown. Other faces, endings or oxygen contents can give very different values."], "substrate": {"formula": "Li2CeN2", "space_group": "P-3m1", "lattice_lengths_A": [3.569, 3.569, 5.428], "face": "(0001)", "cells_in_the_ending": 1, "outer_planes_before_relaxing": "Li, N at 0.9 Å, Ce at 2.1 Å", "on_the_relaxed_bare_face": "each element's outermost atom lies at a depth of 0.0 Å for Li, 0.9 Å for N and 2.1 Å for Ce", "hse06_gap_eV": 2.68, "r2scan_rvv10_gap_without_spin_orbit_coupling_eV": 1.44, "spin_orbit_coupling_included": true, "bare_ionisation_energy_eV": 3.29, "bare_electron_affinity_eV": 0.61}, "film": {"formula": "Ca", "space_group": "Fm-3m", "lattice_lengths_A": [5.555, 5.555, 5.555], "face": "(111)", "cells_in_the_ending": 1, "outer_planes_before_relaxing": "Ca, Ca at 3.2 Å", "note": "The lattice lengths are the unstrained crystal's, and the bare levels the strained film's.", "bare_work_function_eV": 2.89}, "fit": "3 cells of Ca(111) on 4 of Li₂CeN₂(0001), with [11-2] along [11-20], in 44.1 Å² and 112 atoms; the film is strained by +4.9% and +4.9% in the plane and −1.6% along its normal", "values": {"electron_barrier_eV": 1.39, "hole_barrier_eV": 1.29, "work_of_separation_J_per_m2": 0.34, "shortest_distance_across_A": 3.27, "interface_dipole_eV": 0.9}, "standard_errors": {}, "definitions": {"electron_barrier_eV": "The substrate's conduction edge less the Fermi level.", "hole_barrier_eV": "The Fermi level less the substrate's valence edge.", "work_of_separation_J_per_m2": "The energy to part the interface into two relaxed slabs, with the film still strained.", "shortest_distance_across_A": "The shortest distance between an atom of the substrate and one of the film.", "interface_dipole_eV": "How far joining raises the film's levels against the substrate's, from where a common vacuum level puts them."}, "search": ["the learned potential PET-MAD, with D3's dispersion, relaxed 32 placings, and has a work of separation of 0.45 J/m² for this one", "Li₂CeN₂ ends, before relaxing and in one cell of its face, in Li, N at 0.9 Å, Ce at 2.1 Å"], "other_endings": [], "bonding": "shortest distance across 3.27 Å (Ca–Li, the film's atom first); contacts within 1.17 times their covalent radii and 0.7 Å of both atoms' shortest: Ca–Li 6.8 per nm² at 3.27–3.28 Å", "structure": {"cell_A": [[7.139, 0.0, 0.0], [-3.569, 6.182, 0.0], [0.0, 0.0, 51.2]], "symbols": "Li N Ce N Li Li N Ce N Li Li N Ce N Li Li N Ce N Li Li N Ce N Li Li N Ce N Li Li N Ce N Li Li N Ce N Li Li N Ce N Li Li N Ce N Li Li N Ce N Li Li N Ce N Li Li N Ce N Li Li N Ce N Li Li N Ce N Li Li N Ce N Li Li N Ce N Li Li N Ce N Li Li N Ce N Li Li N Ce N Li Ca Ca Ca Ca Ca Ca Ca Ca Ca Ca Ca Ca", "substrate_atoms": 100, "positions_from_the_learned_potential_A": [[1.79, 1.03, 6.51], [0.0, 2.06, 7.37], [0.01, 0.0, 8.63], [1.79, 1.03, 9.84], [-0.0, 2.06, 10.76], [1.78, 1.03, 11.84], [-0.0, 2.06, 12.75], [0.0, 0.0, 13.99], [1.78, 1.03, 15.22], [-0.0, 2.06, 16.13], [1.78, 1.03, 17.27], [-0.0, 2.06, 18.18], [0.0, 0.0, 19.42], [1.78, 1.03, 20.65], [-0.0, 2.06, 21.56], [1.78, 1.03, 22.7], [-0.0, 2.06, 23.61], [0.0, 0.0, 24.84], [1.78, 1.03, 26.08], [-0.0, 2.06, 26.99], [1.78, 1.04, 28.08], [-0.0, 2.06, 28.98], [7.14, 0.0, 30.21], [1.78, 1.02, 31.43], [0.09, 2.06, 32.34], [0.01, 4.12, 6.51], [-1.78, 5.15, 7.37], [-1.78, 3.1, 8.63], [0.0, 4.12, 9.84], [-1.78, 5.15, 10.76], [-0.0, 4.12, 11.84], [-1.78, 5.15, 12.75], [-1.78, 3.09, 13.99], [-0.0, 4.12, 15.22], [-1.78, 5.15, 16.13], [-0.0, 4.12, 17.27], [-1.78, 5.15, 18.18], [-1.78, 3.09, 19.42], [-0.0, 4.12, 20.65], [-1.78, 5.15, 21.56], [-0.0, 4.12, 22.7], [-1.78, 5.15, 23.61], [-1.78, 3.09, 24.84], [-0.0, 4.12, 26.08], [-1.78, 5.15, 26.99], [-0.0, 4.12, 28.08], [-1.79, 5.15, 28.98], [5.36, 3.08, 30.21], [-0.01, 4.12, 31.41], [-1.84, 5.06, 32.33], [5.36, 1.03, 6.51], [3.57, 2.06, 7.37], [3.58, 0.0, 8.63], [5.36, 1.03, 9.84], [3.57, 2.06, 10.76], [5.35, 1.03, 11.84], [3.57, 2.06, 12.75], [3.57, 0.0, 13.99], [5.35, 1.03, 15.22], [3.57, 2.06, 16.13], [5.35, 1.03, 17.27], [3.57, 2.06, 18.18], [3.57, 0.0, 19.42], [5.35, 1.03, 20.65], [3.57, 2.06, 21.56], [5.35, 1.03, 22.7], [3.57, 2.06, 23.61], [3.57, 0.0, 24.84], [5.35, 1.03, 26.08], [3.57, 2.06, 26.99], [5.35, 1.03, 28.08], [3.57, 2.06, 28.98], [3.55, 0.0, 30.21], [5.35, 1.03, 31.43], [3.57, 2.06, 32.38], [3.58, 4.12, 6.51], [1.79, 5.15, 7.37], [1.79, 3.1, 8.63], [3.57, 4.12, 9.84], [1.78, 5.15, 10.76], [3.57, 4.12, 11.84], [1.78, 5.15, 12.75], [1.78, 3.09, 13.99], [3.57, 4.12, 15.22], [1.78, 5.15, 16.13], [3.57, 4.12, 17.27], [1.78, 5.15, 18.18], [1.78, 3.09, 19.42], [3.57, 4.12, 20.65], [1.78, 5.15, 21.56], [3.57, 4.12, 22.7], [1.78, 5.15, 23.61], [1.78, 3.09, 24.84], [3.57, 4.12, 26.08], [1.78, 5.15, 26.99], [3.57, 4.12, 28.08], [1.78, 5.15, 28.98], [1.79, 3.1, 30.22], [3.56, 4.12, 31.43], [1.72, 5.25, 32.34], [5.93, 2.05, 44.69], [3.56, 6.17, 41.61], [4.75, 4.12, 38.46], [2.38, 0.06, 35.38], [2.36, 4.11, 44.69], [3.56, 2.04, 41.61], [1.18, 6.16, 38.46], [5.89, 2.04, 35.38], [-1.21, 6.17, 44.69], [-0.01, 4.1, 41.61], [1.17, 2.05, 38.46], [2.42, 4.08, 35.37]], "relaxed_positions_A": [[1.79, 1.03, 6.51], [0.0, 2.06, 7.37], [0.01, 0.0, 8.63], [1.79, 1.03, 9.84], [-0.0, 2.06, 10.76], [1.78, 1.03, 11.84], [0.0, 2.06, 12.75], [0.0, 0.0, 13.99], [1.78, 1.03, 15.22], [0.0, 2.06, 16.13], [1.78, 1.03, 17.27], [0.0, 2.06, 18.18], [0.0, 0.0, 19.42], [1.78, 1.03, 20.65], [0.0, 2.06, 21.56], [1.78, 1.03, 22.7], [0.0, 2.06, 23.61], [0.0, 0.0, 24.84], [1.78, 1.03, 26.08], [0.0, 2.06, 26.99], [1.78, 1.03, 28.12], [-0.0, 2.06, 29.03], [7.14, -0.0, 30.27], [1.79, 1.02, 31.5], [0.11, 2.06, 32.39], [0.01, 4.12, 6.51], [-1.78, 5.15, 7.37], [-1.78, 3.1, 8.63], [0.0, 4.12, 9.84], [-1.78, 5.15, 10.76], [0.0, 4.12, 11.84], [-1.78, 5.15, 12.75], [-1.78, 3.09, 13.99], [0.0, 4.12, 15.22], [-1.78, 5.15, 16.13], [0.0, 4.12, 17.27], [-1.78, 5.15, 18.18], [-1.78, 3.09, 19.42], [0.0, 4.12, 20.65], [-1.78, 5.15, 21.56], [0.0, 4.12, 22.7], [-1.78, 5.15, 23.61], [-1.78, 3.09, 24.84], [0.0, 4.12, 26.08], [-1.78, 5.15, 26.99], [-0.0, 4.12, 28.12], [-1.79, 5.15, 29.03], [5.36, 3.08, 30.26], [-0.0, 4.12, 31.48], [-1.84, 5.05, 32.38], [5.36, 1.03, 6.51], [3.57, 2.06, 7.37], [3.58, 0.0, 8.63], [5.36, 1.03, 9.84], [3.57, 2.06, 10.76], [5.35, 1.03, 11.84], [3.57, 2.06, 12.75], [3.57, 0.0, 13.99], [5.35, 1.03, 15.22], [3.57, 2.06, 16.13], [5.35, 1.03, 17.27], [3.57, 2.06, 18.18], [3.57, 0.0, 19.42], [5.35, 1.03, 20.65], [3.57, 2.06, 21.56], [5.35, 1.03, 22.7], [3.57, 2.06, 23.61], [3.57, 0.0, 24.84], [5.35, 1.03, 26.08], [3.57, 2.06, 26.99], [5.35, 1.03, 28.12], [3.57, 2.06, 29.03], [3.55, 0.0, 30.26], [5.36, 1.04, 31.51], [3.57, 2.06, 32.43], [3.58, 4.12, 6.51], [1.79, 5.15, 7.37], [1.79, 3.1, 8.63], [3.57, 4.12, 9.84], [1.78, 5.15, 10.76], [3.57, 4.12, 11.84], [1.78, 5.15, 12.75], [1.78, 3.09, 13.99], [3.57, 4.12, 15.22], [1.78, 5.15, 16.13], [3.57, 4.12, 17.27], [1.78, 5.15, 18.18], [1.78, 3.09, 19.42], [3.57, 4.12, 20.65], [1.78, 5.15, 21.56], [3.57, 4.12, 22.7], [1.78, 5.15, 23.61], [1.78, 3.09, 24.84], [3.57, 4.12, 26.08], [1.78, 5.15, 26.99], [3.57, 4.12, 28.12], [1.79, 5.15, 29.03], [1.79, 3.1, 30.26], [3.56, 4.12, 31.5], [1.73, 5.25, 32.39], [5.93, 2.04, 44.58], [3.55, 6.16, 41.5], [4.75, 4.11, 38.4], [2.38, 0.05, 35.36], [2.36, 4.1, 44.58], [3.55, 2.03, 41.5], [1.18, 6.16, 38.41], [5.87, 2.01, 35.36], [-1.21, 6.16, 44.58], [-0.02, 4.1, 41.5], [1.17, 2.05, 38.4], [2.42, 4.06, 35.36]], "largest_force_eV_per_A": 0.074}, "run_times": ["structure search with the learned potential PET-MAD and D3 (112 atoms): 136 s on 16 vCPUs (AMD EPYC).", "r²SCAN+rVV10 potentials and edges of a bulk crystal in our DFT code (5 atoms): 5 s on 16 vCPUs (Intel Xeon).", "HSE06 band edges of a bulk crystal in our DFT code (5 atoms): 19 s on 16 vCPUs (AMD EPYC).", "r²SCAN+rVV10 relaxation of a slab in our DFT code, 3 runs (12 to 112 atoms): 28 to 3,421 s each on 16 vCPUs (AMD EPYC).", "r²SCAN+rVV10 single point of a slab in our DFT code, 3 runs (12 to 112 atoms): 21 to 2,186 s each on 16 vCPUs (AMD EPYC)."]}